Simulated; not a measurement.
{"material": "P-31m CaSb₂O₆(10-11) on P6₃mc ZnO(10-10)", "family": "junctions of semiconductors and insulators", "design": {"substrate": "ZnO", "film": "CaSb2O6", "fit": 1}, "method": "One abrupt interface between two stoichiometric slabs in vacuum, at 0 K, with the film strained to the substrate. Indices are on the axes of each space group's standard setting. Each crystal was relaxed beforehand in r²SCAN+rVV10 in VASP. The learned potential PET-MAD ranked its faces and endings, and with D3 chose the arrangement, and but for magnetic metals and some other magnets set the film's thinning and inner displacements and each slab's far face, which DFT holds as they are. r²SCAN+rVV10 in our DFT code (PAW, 480 eV, dipole correction) relaxed up to 6 Å on each side of the interface, and the same atoms of each slab alone, for up to three pairs of endings. The values are those of the pair with the highest work of separation less the cost of its two cuts, which is the potential's less what the bare slabs gain in DFT. Band edges are those of the unstrained bulk crystals in HSE06, plus any spin–orbit shift from r²SCAN in VASP, lined up by the atoms' potentials in each slab's middle, and followed to the interface along any field there.", "check_against_measurements": {"summary": "The valence offsets were compared with published measurements on 103 pairs, whatever face was measured, and the conduction offsets on 40, many of them derived from measured gaps. They were 0.91 and 0.93 eV off (root mean square). Half of the valence offsets were within 0.38 eV, but 19 missed by over 1 eV, and the worst by 3.9 eV. Sorted afterwards, those with a face that is said to be made neutral by a partly filled plane, or with a warning of a field, did no better than predicting no change, and those with a gap of over 6 eV were about 1.2 eV off. The work and the dipole are unchecked. About a fifth of the library was added after this comparison: most of its magnets, ordered alloys and semimetals, every crystal of over 24 atoms, and those with Pr, Nd or a noble gas.", "properties": {"valence offset": {"bar": "missed, with a mean error in a change of 0.92 eV, against a bar of 0.35 and 1.76 for predicting no change", "least_change_taken_as_resolved": "0.95 eV"}, "conduction offset": {"bar": "missed, with a mean error in a change of 0.70 eV, against a bar of 0.35 and 1.42 for predicting no change", "least_change_taken_as_resolved": "0.95 eV"}}}, "warnings": ["Nothing tests how far the two crystals would react in time, or whether this interface could be grown. Other faces, endings or oxygen contents can give very different values."], "substrate": {"formula": "ZnO", "space_group": "P6_3mc", "lattice_lengths_A": [3.232, 3.232, 5.202], "face": "(10-10)", "cells_in_the_ending": 1, "outer_planes_before_relaxing": "ZnO, ZnO at 0.9 Å, ZnO at 2.8 Å", "on_the_relaxed_bare_face": "each element's outermost atom lies at a depth of 0.0 Å for O and 0.3 Å for Zn", "hse06_gap_eV": 2.52, "r2scan_rvv10_gap_without_spin_orbit_coupling_eV": 1.19, "spin_orbit_coupling_included": true, "bare_ionisation_energy_eV": 7.07, "bare_electron_affinity_eV": 4.55}, "film": {"formula": "CaSb2O6", "space_group": "P-31m", "lattice_lengths_A": [5.253, 5.253, 4.989], "face": "(10-11)", "cells_in_the_ending": 1, "outer_planes_before_relaxing": "O₂, SbO at 0.8 Å, CaO at 1.3 Å, Sb at 1.7 Å", "on_the_relaxed_bare_face": "each element's outermost atom lies at a depth of 0.0 Å for O, 0.7 Å for Sb and 1.1 Å for Ca", "note": "The lattice lengths are the unstrained crystal's, and the bare levels the strained film's.", "hse06_gap_eV": 4.8, "r2scan_rvv10_gap_without_spin_orbit_coupling_eV": 3.64, "spin_orbit_coupling_included": true, "bare_ionisation_energy_eV": 9.04, "bare_electron_affinity_eV": 4.23}, "fit": "2 cells of CaSb₂O₆(10-11) on 4 of ZnO(10-10), with [1-210] along [0001], in 67.3 Å² and 236 atoms; the film is strained by −1.0% and −4.3% in the plane and +2.6% along its normal", "values": {"valence_offset_eV": -1.49, "conduction_offset_eV": 0.79, "work_of_separation_J_per_m2": 1.24, "shortest_distance_across_A": 1.97, "interface_dipole_eV": 0.47, "alignment": "straddling (type I), with the lower conduction edge in ZnO and the higher valence edge in ZnO"}, "standard_errors": {}, "definitions": {"valence_offset_eV": "The film's valence edge less the substrate's.", "conduction_offset_eV": "The film's conduction edge less the substrate's.", "work_of_separation_J_per_m2": "The energy to part the interface into two relaxed slabs, with the film still strained.", "shortest_distance_across_A": "The shortest distance between an atom of the substrate and one of the film.", "interface_dipole_eV": "How far joining raises the film's levels against the substrate's, from where a common vacuum level puts them."}, "search": ["the learned potential PET-MAD, with D3's dispersion, relaxed 32 placings, and has a work of separation of 1.23 J/m² for this one", "ZnO ends, before relaxing and in one cell of its face, in ZnO, ZnO at 0.9 Å, ZnO at 2.8 Å", "CaSb₂O₆ ends, before relaxing and in one cell of its face, in O₂, SbO at 0.8 Å, CaO at 1.3 Å, Sb at 1.7 Å"], "other_endings": [], "bonding": "shortest distance across 1.97 Å (O–Zn, the film's atom first); contacts within 1.17 times their covalent radii and 0.7 Å of both atoms' shortest: O–Zn 5.9 per nm² at 1.97–2.17 Å, Sb–O 3.0 per nm² at 2.02–2.13 Å, Ca–O 1.5 per nm² at 2.33 Å", "structure": {"cell_A": [[0.0, 5.202, 0.0], [-12.928, 0.0, 0.0], [0.0, 0.0, 56.0]], "symbols": "Zn O Zn O Zn O Zn O Zn O Zn O Zn O Zn O Zn O Zn O Zn O Zn O Zn O Zn O Zn O Zn O Zn O Zn O Zn O Zn O Zn O Zn O Zn O Zn O Zn O Zn O Zn O Zn O Zn O Zn O Zn O Zn O Zn O Zn O Zn O Zn O Zn O Zn O Zn O Zn O Zn O Zn O Zn O Zn O Zn O Zn O Zn O Zn O Zn O Zn O Zn O Zn O Zn O Zn O Zn O Zn O Zn O Zn O Zn O Zn O Zn O Zn O Zn O Zn O O O Sb O Ca O Sb O O O O Sb O Ca O Sb O O O O Sb O Ca O Sb O O O O Sb O Ca O Sb O O O O Sb O Ca O Sb O O O O Sb O Ca O Sb O O O O Sb O Ca O Sb O O O O Sb O Ca O Sb O O O O Sb O Ca O Sb O O O O Sb O Ca O Sb O O O O Sb O Ca O Sb O O O O Sb O Ca O Sb O O", "substrate_atoms": 128, "positions_from_the_learned_potential_A": [[-8.09, 5.03, 7.51], [-8.08, 3.22, 7.19], [-6.47, 2.61, 7.99], [-6.47, 0.64, 8.12], [-6.47, 5.19, 10.02], [-6.47, 3.23, 9.95], [-8.08, 2.62, 10.87], [-8.08, 0.64, 10.9], [-8.08, 0.0, 12.75], [-8.08, 3.23, 12.75], [-6.46, 2.6, 13.68], [-6.46, 0.63, 13.68], [-6.46, 0.0, 15.55], [-6.46, 3.23, 15.55], [-8.08, 2.6, 16.48], [-8.08, 0.63, 16.48], [-8.08, 0.0, 18.35], [-8.08, 3.23, 18.35], [-6.46, 2.6, 19.28], [-6.46, 0.63, 19.28], [-6.46, 0.0, 21.15], [-6.46, 3.23, 21.15], [-8.08, 2.6, 22.08], [-8.08, 0.63, 22.08], [-8.11, 0.04, 24.0], [-8.13, 3.25, 23.94], [-9.78, 2.65, 24.84], [-9.72, 0.69, 24.93], [-6.34, 5.11, 26.68], [-6.39, 3.19, 26.57], [-8.14, 2.65, 27.13], [-7.84, 0.85, 27.27], [-4.86, 5.03, 7.51], [-4.85, 3.22, 7.19], [-3.23, 2.61, 7.99], [-3.24, 0.64, 8.12], [-3.23, 5.19, 10.02], [-3.23, 3.23, 9.95], [-4.85, 2.62, 10.87], [-4.85, 0.64, 10.9], [-4.85, 0.0, 12.75], [-4.85, 3.23, 12.75], [-3.23, 2.6, 13.68], [-3.23, 0.63, 13.68], [-3.23, 0.0, 15.55], [-3.23, 3.23, 15.55], [-4.85, 2.6, 16.48], [-4.85, 0.63, 16.48], [-4.85, 0.0, 18.35], [-4.85, 3.23, 18.35], [-3.23, 2.6, 19.28], [-3.23, 0.63, 19.28], [-3.23, 0.0, 21.15], [-3.23, 3.23, 21.15], [-4.85, 2.6, 22.08], [-4.85, 0.63, 22.08], [-4.77, 5.16, 23.92], [-4.82, 3.2, 23.9], [-6.46, 2.55, 24.72], [-6.39, 0.59, 24.79], [-3.11, 5.08, 26.8], [-3.43, 3.09, 26.64], [-4.95, 2.17, 27.46], [-4.74, 0.16, 27.88], [-1.62, 5.03, 7.51], [-1.62, 3.22, 7.19], [-0.0, 2.61, 7.99], [-0.01, 0.64, 8.12], [-0.0, 5.19, 10.02], [-0.0, 3.23, 9.95], [-1.62, 2.62, 10.87], [-1.62, 0.64, 10.9], [-1.62, 0.0, 12.75], [-1.62, 3.23, 12.75], [-0.0, 2.6, 13.68], [-0.0, 0.63, 13.68], [-0.0, 0.0, 15.55], [-0.0, 3.23, 15.55], [-1.62, 2.6, 16.48], [-1.62, 0.63, 16.48], [-1.62, 0.0, 18.35], [-1.62, 3.23, 18.35], [-0.0, 2.6, 19.28], [-0.0, 0.63, 19.28], [-0.0, 0.0, 21.15], [-0.0, 3.23, 21.15], [-1.62, 2.6, 22.08], [-1.62, 0.63, 22.08], [-1.57, 0.02, 23.96], [-1.64, 3.25, 23.92], [-3.22, 2.53, 24.81], [-3.2, 0.55, 24.94], [-0.09, 0.28, 26.86], [-0.25, 3.48, 26.74], [-1.84, 2.78, 27.75], [-1.69, 0.84, 27.78], [-11.32, 5.03, 7.51], [-11.32, 3.22, 7.19], [-9.7, 2.61, 7.99], [-9.7, 0.64, 8.12], [-9.7, 5.19, 10.02], [-9.7, 3.23, 9.95], [-11.31, 2.62, 10.87], [-11.31, 0.64, 10.9], [-11.31, 0.0, 12.75], [-11.31, 3.23, 12.75], [-9.7, 2.6, 13.68], [-9.7, 0.63, 13.68], [-9.7, 0.0, 15.55], [-9.7, 3.23, 15.55], [-11.31, 2.6, 16.48], [-11.31, 0.63, 16.48], [-11.31, 0.0, 18.35], [-11.31, 3.23, 18.35], [-9.7, 2.6, 19.28], [-9.7, 0.63, 19.28], [-9.7, 0.0, 21.15], [-9.7, 3.23, 21.15], [-11.31, 2.6, 22.08], [-11.31, 0.63, 22.08], [-11.32, 0.07, 23.99], [-11.38, 3.29, 23.94], [-0.05, 2.71, 24.93], [-0.0, 0.73, 24.93], [-9.59, 0.18, 26.96], [-9.81, 3.43, 26.7], [-11.49, 3.13, 27.65], [-11.36, 1.16, 27.72], [-12.81, 2.58, 48.81], [-9.13, 4.29, 48.75], [-1.01, 1.11, 48.12], [-12.21, 0.09, 48.1], [-10.09, 0.92, 47.7], [-1.6, 4.55, 47.45], [-12.77, 3.64, 47.16], [-10.94, 2.98, 46.7], [-0.74, 2.02, 46.39], [-9.89, 0.16, 45.45], [-12.59, 4.41, 45.32], [-10.79, 3.7, 44.85], [-9.08, 2.74, 44.55], [-0.57, 1.08, 44.22], [-11.48, 2.08, 43.96], [-9.78, 1.1, 43.69], [-1.51, 3.02, 43.26], [-10.69, 4.65, 43.09], [-0.45, 0.17, 42.0], [-9.63, 1.8, 41.83], [-1.36, 3.72, 41.4], [-12.59, 2.74, 41.1], [-10.57, 3.71, 40.82], [-8.54, 4.68, 40.54], [-0.38, 1.1, 40.24], [-11.51, 0.42, 39.81], [-1.29, 4.65, 39.64], [-10.44, 2.77, 38.55], [-0.23, 1.8, 38.38], [-11.35, 1.11, 37.95], [-9.66, 0.14, 37.65], [-1.17, 3.71, 37.37], [-12.07, 4.68, 37.09], [-10.37, 3.7, 36.79], [-8.57, 3.02, 36.36], [-11.28, 2.05, 36.19], [-1.04, 2.77, 35.1], [-10.22, 4.4, 34.94], [-8.42, 3.74, 34.52], [-0.24, 0.09, 34.16], [-11.14, 1.04, 33.94], [-9.13, 2.11, 33.65], [-0.96, 3.64, 33.33], [-12.06, 2.85, 32.9], [-8.33, 4.73, 32.78], [-10.92, 5.02, 31.46], [-0.74, 4.2, 31.46], [-11.92, 3.37, 31.0], [-10.25, 2.44, 30.4], [-1.67, 0.53, 30.1], [-12.68, 1.73, 30.18], [-11.0, 0.73, 29.66], [-9.44, 5.06, 29.08], [-12.14, 4.27, 29.22], [-6.35, 5.18, 48.81], [-2.66, 1.69, 48.75], [-7.48, 3.72, 48.12], [-5.74, 2.69, 48.1], [-3.62, 3.52, 47.7], [-8.06, 1.95, 47.45], [-6.3, 1.04, 47.16], [-4.48, 0.38, 46.7], [-7.21, 4.62, 46.39], [-3.43, 2.76, 45.45], [-6.12, 1.81, 45.32], [-4.33, 1.1, 44.85], [-2.62, 0.14, 44.55], [-7.04, 3.68, 44.22], [-5.02, 4.68, 43.96], [-3.31, 3.7, 43.69], [-7.98, 0.42, 43.26], [-4.22, 2.05, 43.09], [-6.91, 2.77, 42.0], [-3.16, 4.4, 41.83], [-7.82, 1.11, 41.4], [-6.13, 0.14, 41.1], [-4.1, 1.11, 40.82], [-2.07, 2.07, 40.54], [-6.84, 3.7, 40.24], [-5.04, 3.02, 39.81], [-7.75, 2.05, 39.64], [-3.98, 0.17, 38.55], [-6.69, 4.4, 38.38], [-4.89, 3.72, 37.95], [-3.2, 2.74, 37.65], [-7.63, 1.11, 37.37], [-5.6, 2.07, 37.09], [-3.91, 1.1, 36.79], [-2.11, 0.42, 36.36], [-4.82, 4.65, 36.19], [-7.51, 0.17, 35.1], [-3.76, 1.8, 34.94], [-1.95, 1.09, 34.48], [-6.72, 2.8, 34.24], [-4.69, 3.8, 33.9], [-2.64, 4.66, 33.6], [-7.41, 1.17, 33.36], [-5.58, 0.67, 32.84], [-1.9, 2.01, 32.75], [-4.67, 3.24, 31.52], [-7.37, 2.03, 31.54], [-5.53, 1.56, 31.02], [-3.84, 0.66, 30.58], [-8.34, 3.96, 30.65], [-6.28, 5.13, 30.17], [-4.56, 4.24, 29.7], [-2.77, 3.67, 29.29], [-5.64, 2.62, 29.25]], "relaxed_positions_A": [[-8.09, 5.03, 7.51], [-8.08, 3.22, 7.19], [-6.47, 2.61, 7.99], [-6.47, 0.64, 8.12], [-6.47, 5.19, 10.02], [-6.47, 3.23, 9.95], [-8.08, 2.62, 10.87], [-8.08, 0.64, 10.9], [-8.08, 0.0, 12.75], [-8.08, 3.23, 12.75], [-6.46, 2.6, 13.68], [-6.46, 0.63, 13.68], [-6.46, 0.0, 15.55], [-6.46, 3.23, 15.55], [-8.08, 2.6, 16.48], [-8.08, 0.63, 16.48], [-8.08, 0.0, 18.35], [-8.08, 3.23, 18.35], [-6.46, 2.6, 19.28], [-6.46, 0.63, 19.28], [-6.46, 0.0, 21.15], [-6.46, 3.23, 21.15], [-8.08, 2.6, 22.08], [-8.08, 0.63, 22.08], [-8.11, 0.04, 23.99], [-8.13, 3.25, 23.95], [-9.79, 2.65, 24.84], [-9.72, 0.69, 24.94], [-6.34, 5.1, 26.68], [-6.4, 3.19, 26.57], [-8.13, 2.65, 27.14], [-7.83, 0.85, 27.29], [-4.86, 5.03, 7.51], [-4.85, 3.22, 7.19], [-3.23, 2.61, 7.99], [-3.24, 0.64, 8.12], [-3.23, 5.19, 10.02], [-3.23, 3.23, 9.95], [-4.85, 2.62, 10.87], [-4.85, 0.64, 10.9], [-4.85, 0.0, 12.75], [-4.85, 3.23, 12.75], [-3.23, 2.6, 13.68], [-3.23, 0.63, 13.68], [-3.23, 0.0, 15.55], [-3.23, 3.23, 15.55], [-4.85, 2.6, 16.48], [-4.85, 0.63, 16.48], [-4.85, 0.0, 18.35], [-4.85, 3.23, 18.35], [-3.23, 2.6, 19.28], [-3.23, 0.63, 19.28], [-3.23, 0.0, 21.15], [-3.23, 3.23, 21.15], [-4.85, 2.6, 22.08], [-4.85, 0.63, 22.08], [-4.78, 5.16, 23.92], [-4.82, 3.2, 23.9], [-6.47, 2.55, 24.71], [-6.39, 0.59, 24.8], [-3.1, 5.08, 26.79], [-3.43, 3.09, 26.65], [-4.95, 2.15, 27.44], [-4.74, 0.15, 27.89], [-1.62, 5.03, 7.51], [-1.62, 3.22, 7.19], [-0.0, 2.61, 7.99], [-0.01, 0.64, 8.12], [-0.0, 5.19, 10.02], [-0.0, 3.23, 9.95], [-1.62, 2.62, 10.87], [-1.62, 0.64, 10.9], [-1.62, 0.0, 12.75], [-1.62, 3.23, 12.75], [0.0, 2.6, 13.68], [0.0, 0.63, 13.68], [0.0, 0.0, 15.55], [0.0, 3.23, 15.55], [-1.62, 2.6, 16.48], [-1.62, 0.63, 16.48], [-1.62, 0.0, 18.35], [-1.62, 3.23, 18.35], [0.0, 2.6, 19.28], [0.0, 0.63, 19.28], [0.0, 0.0, 21.15], [0.0, 3.23, 21.15], [-1.62, 2.6, 22.08], [-1.62, 0.63, 22.08], [-1.58, 0.02, 23.96], [-1.64, 3.25, 23.92], [-3.22, 2.53, 24.81], [-3.2, 0.56, 24.94], [-0.08, 0.29, 26.85], [-0.25, 3.48, 26.74], [-1.83, 2.77, 27.75], [-1.68, 0.83, 27.79], [-11.32, 5.03, 7.51], [-11.32, 3.22, 7.19], [-9.7, 2.61, 7.99], [-9.7, 0.64, 8.12], [-9.7, 5.19, 10.02], [-9.7, 3.23, 9.95], [-11.31, 2.62, 10.87], [-11.31, 0.64, 10.9], [-11.31, 0.0, 12.75], [-11.31, 3.23, 12.75], [-9.7, 2.6, 13.68], [-9.7, 0.63, 13.68], [-9.7, 0.0, 15.55], [-9.7, 3.23, 15.55], [-11.31, 2.6, 16.48], [-11.31, 0.63, 16.48], [-11.31, 0.0, 18.35], [-11.31, 3.23, 18.35], [-9.7, 2.6, 19.28], [-9.7, 0.63, 19.28], [-9.7, 0.0, 21.15], [-9.7, 3.23, 21.15], [-11.31, 2.6, 22.08], [-11.31, 0.63, 22.08], [-11.32, 0.07, 23.99], [-11.39, 3.29, 23.94], [-0.06, 2.71, 24.93], [-0.0, 0.73, 24.93], [-9.58, 0.18, 26.95], [-9.81, 3.43, 26.7], [-11.49, 3.13, 27.65], [-11.35, 1.15, 27.73], [-12.8, 2.57, 48.79], [-9.11, 4.28, 48.74], [-1.0, 1.1, 48.1], [-12.19, 0.08, 48.08], [-10.07, 0.91, 47.68], [-1.58, 4.53, 47.43], [-12.75, 3.63, 47.14], [-10.92, 2.97, 46.68], [-0.73, 2.0, 46.38], [-9.87, 0.15, 45.43], [-12.57, 4.4, 45.3], [-10.78, 3.69, 44.83], [-9.06, 2.73, 44.53], [-0.56, 1.07, 44.2], [-11.46, 2.06, 43.95], [-9.76, 1.09, 43.67], [-1.49, 3.01, 43.24], [-10.67, 4.64, 43.07], [-0.43, 0.16, 41.98], [-9.61, 1.79, 41.82], [-1.34, 3.7, 41.38], [-12.58, 2.73, 41.08], [-10.55, 3.7, 40.8], [-8.52, 4.66, 40.53], [-0.36, 1.09, 40.23], [-11.49, 0.4, 39.79], [-1.27, 4.64, 39.62], [-10.42, 2.76, 38.53], [-0.21, 1.79, 38.37], [-11.34, 1.1, 37.93], [-9.64, 0.13, 37.64], [-1.15, 3.7, 37.35], [-12.05, 4.66, 37.08], [-10.35, 3.69, 36.78], [-8.55, 3.01, 36.34], [-11.27, 2.04, 36.18], [-1.02, 2.76, 35.09], [-10.2, 4.39, 34.92], [-8.4, 3.73, 34.5], [-0.23, 0.08, 34.15], [-11.12, 1.01, 33.88], [-9.11, 2.1, 33.63], [-0.95, 3.64, 33.32], [-12.06, 2.84, 32.9], [-8.32, 4.72, 32.77], [-10.93, 5.01, 31.46], [-0.74, 4.19, 31.45], [-11.92, 3.36, 31.0], [-10.25, 2.43, 30.42], [-1.67, 0.52, 30.1], [-12.67, 1.71, 30.18], [-11.0, 0.72, 29.66], [-9.43, 5.06, 29.09], [-12.13, 4.26, 29.23], [-6.33, 5.17, 48.79], [-2.64, 1.68, 48.74], [-7.46, 3.7, 48.1], [-5.73, 2.68, 48.08], [-3.6, 3.51, 47.68], [-8.05, 1.93, 47.43], [-6.28, 1.02, 47.14], [-4.46, 0.37, 46.68], [-7.19, 4.61, 46.38], [-3.41, 2.75, 45.43], [-6.11, 1.79, 45.3], [-4.31, 1.09, 44.83], [-2.6, 0.13, 44.53], [-7.02, 3.67, 44.2], [-5.0, 4.67, 43.95], [-3.29, 3.69, 43.67], [-7.96, 0.4, 43.24], [-4.21, 2.04, 43.07], [-6.89, 2.76, 41.98], [-3.15, 4.39, 41.82], [-7.81, 1.1, 41.38], [-6.11, 0.13, 41.08], [-4.08, 1.09, 40.8], [-2.06, 2.06, 40.53], [-6.82, 3.69, 40.23], [-5.02, 3.01, 39.79], [-7.74, 2.04, 39.62], [-3.96, 0.16, 38.53], [-6.68, 4.39, 38.37], [-4.87, 3.7, 37.93], [-3.18, 2.73, 37.64], [-7.61, 1.09, 37.35], [-5.58, 2.06, 37.08], [-3.89, 1.09, 36.78], [-2.09, 0.4, 36.34], [-4.8, 4.64, 36.18], [-7.49, 0.16, 35.09], [-3.74, 1.79, 34.92], [-1.93, 1.08, 34.47], [-6.7, 2.79, 34.23], [-4.67, 3.79, 33.87], [-2.63, 4.65, 33.6], [-7.39, 1.16, 33.35], [-5.57, 0.66, 32.83], [-1.89, 2.01, 32.74], [-4.67, 3.23, 31.52], [-7.36, 2.01, 31.53], [-5.52, 1.55, 31.0], [-3.84, 0.65, 30.58], [-8.33, 3.94, 30.63], [-6.28, 5.12, 30.16], [-4.56, 4.23, 29.7], [-2.76, 3.67, 29.3], [-5.63, 2.61, 29.24]], "largest_force_eV_per_A": 0.028}, "notes_on_the_results": {"warnings": ["In the slab of CaSb₂O₆, the elements' potentials have shifted from the bulk's by amounts that differ by 0.31 eV, and their mean places its edges."]}, "run_times": ["structure search with the learned potential PET-MAD and D3 (236 atoms): 472 s on 16 vCPUs (AMD EPYC).", "r²SCAN+rVV10 potentials and edges of a bulk crystal in our DFT code, 2 runs (4 to 9 atoms): 4 s each on 16 vCPUs (AMD EPYC).", "HSE06 band edges of a bulk crystal in our DFT code, 2 runs (4 to 9 atoms): 10 to 13 s each on 16 vCPUs (AMD EPYC, Intel Xeon).", "r²SCAN+rVV10 relaxation of a slab in our DFT code, 3 runs (108 to 236 atoms): 53 to 1,213 s each on 16 vCPUs (AMD EPYC).", "r²SCAN+rVV10 single point of a slab in our DFT code, 3 runs (108 to 236 atoms): 64 to 543 s each on 16 vCPUs (AMD EPYC, Intel Xeon)."]}